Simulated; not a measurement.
{"formula": "Ba2Sb2As", "space_group": "Immm", "property": "plasma frequency and Fermi velocity", "method": {"name": "r²SCAN+rVV10", "program": "The DFT code and BoltzTraP2 26.3.1", "known_error": "In our tests on 28 metals, its plasma frequencies missed the measured ones by 13% in the median and were mostly too high, most of all in the magnets Fe and FeSn, at 1.7 and 2.6 times the measured."}, "notes": ["BoltzTraP2 interpolated the bands from 560 irreducible k-points. The sums over the Fermi surface are at 300 K, without spin–orbit coupling. The plasma frequency is Drude's, unscreened. All electrons are taken to have one mean free path λ, which isn't calculated. Correlations that make electrons heavier are left out."], "values": {"plasma_frequency_eV": 3.96, "rms_fermi_velocity_1e5_m_per_s": 7.06, "resistivity_times_mean_free_path_1e-16_ohm_m2": 24.6, "lowest_plasma_frequency_eV": 0.59, "highest_plasma_frequency_eV": 6.12, "resistivity_times_mean_free_path_along_best_axis_1e-16_ohm_m2": 10.9, "resistivity_times_mean_free_path_along_worst_axis_1e-16_ohm_m2": 745}, "structure": {"cell": {"a": 4.4, "b": 7.601, "c": 10.047}, "sites": [["Ba", "4i", 0, 0, 0.2661], ["Sb", "4g", 0, 0.2931, 0], ["As", "2b", 0, 0.5, 0.5]], "relaxed_in": "r²SCAN+rVV10", "starting_structure": "a guess, made by putting other elements into another crystal's structure, and relaxing or resizing it with learned potentials"}, "ground_state": {"method": "r²SCAN+rVV10", "program": "dft", "energy_above_hull_meV_per_atom": 125, "magnetic_order": "none"}, "notes_on_the_results": {"notes": ["The plasma frequency is 6.12 eV along b, 3.05 along a and 0.59 along c, with a root mean square of 3.96. On their own k-mesh, these sums have 0.41 states per eV and atom at the Fermi level.", "The resistivity times λ is 10.9 × 10⁻¹⁶ Ω m² along b, 34.5 along a and 745 along c, with a harmonic mean of 24.6."]}, "run_times": {"this_property": ["r²SCAN+rVV10 single point with band energies (5 atoms, 288 k-points, bands at 78 k-points): 13 s on 4 vCPUs (AMD EPYC).", "r²SCAN+rVV10 single point with band energies, 4 runs (5 atoms, 288 k-points): from 8 s (bands at 320 k-points) to 10 s (bands at 560 k-points) on 16 vCPUs (AMD EPYC), summing to 37 s.", "BoltzTraP2, band interpolation and Boltzmann transport, 3 runs (5 atoms): from 8 s (3 bands, 78 irreducible k-points) to 14 s (4 bands, 560 irreducible k-points) on 4 vCPUs (Intel Xeon), summing to 31 s.", "Together these used 13 vCPU-minutes."]}}